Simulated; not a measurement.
{"series": "Wet etching by OH⁻, with 1 further water molecule: Si–SiH₃, with H or OH on the centre", "what_changes": "the number of OH groups on the centre", "about": "These values are gathered from the members' own records, and the series may have further members that aren't given here. A pair of members is compared in the methods that have both. The methods disagree on it if two put it in opposite orders, each by more than any stated margin, and it's otherwise too close to tell if one is within that margin. Signs are counted likewise. A percentage is null where the mean size is within the margin. Agreement between methods doesn't show that they're right.", "quantities": [{"quantity": "the free-energy barrier at 25 °C, in kJ/mol, as the largest rise from the separate reactants, their complex or an intermediate", "methods_and_checks": ["Each cluster is a free molecule, whose name gives the bond that breaks after a dash, or as atoms 1 and 2 of its SMILES, and one step's rate isn't a film's etch rate. The functionals' values are def2-TZVPD single points by PySCF 2.15.1, in SMD water unless another continuum is named, on B3LYP-D4's structures, which a learned potential proposed, and with B3LYP-D4's vibrations. Any CCSD(T) is Psi4 1.11's DLPNO, with MP2's correction to the basis limit and ωB97M-V's solvation. The separate reactants are the cluster alone, and the etchant with its waters, each at 1 mol/L but for water, which is pure. Every method's barrier is along the path whose top is the lowest found by ωB97M-V, though it may start from a minimum beside that path, and every method's highest free energy is on that same path, which needn't be the lowest by the other methods. These calculations missed their check against measurements. ωB97M-V's barriers are 13 kJ/mol (17%) off on average for molecules in water, and order 49 of 53 clearly different pairs rightly, but its differences are about as far off as the measured ones are large. Against films' etch rates it's 27 kJ/mol (30%) off for Si, Ge and their compounds, and 44 (54%) too low for metals' oxides. It orders only 24 of 35 clear pairs of films rightly, and wrongly makes nitride faster than silica in dilute HF, and Ge slower than Si in H₂O₂.", "The continuum alone hydrates a small ion too weakly, so with few waters the separate reactants lie too high, by tens of kJ/mol where there are none, and the levels above them are too low. The barrier can still be much higher, with so little water to carry a proton or hydrate the group that leaves.", "Water's own path also runs in such a bath, so a barrier above water's doesn't mean that this etchant slows the step."], "members": [{"member": "SiH₃–SiH₃", "note": "Associative.", "ωB97M-V": 35.1, "PBE0-D3(BJ)": 37.8, "r²SCAN-D4": 34.1, "LC-ωPBE-D3(BJ)": 40.0, "CCSD(T)": 39.9, "ωB97M-V in C-PCM": 30.5}, {"member": "Si(OH)₃–SiH₃", "note": "Associative.", "ωB97M-V": 45.9, "PBE0-D3(BJ)": 51.0, "r²SCAN-D4": 48.2, "LC-ωPBE-D3(BJ)": 47.0, "CCSD(T)": 51.3, "ωB97M-V in C-PCM": 41.4}], "agreement": {"margin": 4.0, "all methods": {"on_each_member's_sign": {"agree": 2, "disagree": 0}, "on_each_pair's_order": {"agree": 1, "disagree": 0}}, "PBE0-D3(BJ) against ωB97M-V": {"on_each_member's_sign": {"agree": 2, "disagree": 0}, "on_each_pair's_order": {"agree": 1, "disagree": 0}, "mean_difference": 3.9, "mean_absolute_difference_as_percent_of_the_mean_size": 9.6, "mean_absolute_difference_in_changes_between_members_as_percent_of_their_mean_size": 22.2}, "r²SCAN-D4 against ωB97M-V": {"on_each_member's_sign": {"agree": 2, "disagree": 0}, "on_each_pair's_order": {"agree": 1, "disagree": 0}, "mean_difference": 0.65, "mean_absolute_difference_as_percent_of_the_mean_size": 4.1, "mean_absolute_difference_in_changes_between_members_as_percent_of_their_mean_size": 30.6}, "LC-ωPBE-D3(BJ) against ωB97M-V": {"on_each_member's_sign": {"agree": 2, "disagree": 0}, "on_each_pair's_order": {"agree": 1, "disagree": 0}, "mean_difference": 3.0, "mean_absolute_difference_as_percent_of_the_mean_size": 7.4, "mean_absolute_difference_in_changes_between_members_as_percent_of_their_mean_size": 35.2}, "CCSD(T) against ωB97M-V": {"on_each_member's_sign": {"agree": 2, "disagree": 0}, "on_each_pair's_order": {"agree": 1, "disagree": 0}, "mean_difference": 5.1, "mean_absolute_difference_as_percent_of_the_mean_size": 12.6, "mean_absolute_difference_in_changes_between_members_as_percent_of_their_mean_size": 5.6}, "ωB97M-V in C-PCM against ωB97M-V": {"on_each_member's_sign": {"agree": 2, "disagree": 0}, "on_each_pair's_order": {"agree": 1, "disagree": 0}, "mean_difference": -4.55, "mean_absolute_difference_as_percent_of_the_mean_size": 11.2, "mean_absolute_difference_in_changes_between_members_as_percent_of_their_mean_size": 0.9}}}, {"quantity": "the path's highest free energy above the separate reactants at 25 °C, in kJ/mol", "methods_and_checks": ["Each cluster is a free molecule, whose name gives the bond that breaks after a dash, or as atoms 1 and 2 of its SMILES, and one step's rate isn't a film's etch rate. The functionals' values are def2-TZVPD single points by PySCF 2.15.1, in SMD water unless another continuum is named, on B3LYP-D4's structures, which a learned potential proposed, and with B3LYP-D4's vibrations. Any CCSD(T) is Psi4 1.11's DLPNO, with MP2's correction to the basis limit and ωB97M-V's solvation. The separate reactants are the cluster alone, and the etchant with its waters, each at 1 mol/L but for water, which is pure. Every method's barrier is along the path whose top is the lowest found by ωB97M-V, though it may start from a minimum beside that path, and every method's highest free energy is on that same path, which needn't be the lowest by the other methods. These calculations missed their check against measurements. ωB97M-V's barriers are 13 kJ/mol (17%) off on average for molecules in water, and order 49 of 53 clearly different pairs rightly, but its differences are about as far off as the measured ones are large. Against films' etch rates it's 27 kJ/mol (30%) off for Si, Ge and their compounds, and 44 (54%) too low for metals' oxides. It orders only 24 of 35 clear pairs of films rightly, and wrongly makes nitride faster than silica in dilute HF, and Ge slower than Si in H₂O₂.", "The continuum alone hydrates a small ion too weakly, so with few waters the separate reactants lie too high, by tens of kJ/mol where there are none, and the levels above them are too low. The barrier can still be much higher, with so little water to carry a proton or hydrate the group that leaves.", "Water's own path also runs in such a bath, so a barrier above water's doesn't mean that this etchant slows the step."], "members": [{"member": "SiH₃–SiH₃", "ωB97M-V": 35.1, "PBE0-D3(BJ)": 37.8, "r²SCAN-D4": 34.1, "LC-ωPBE-D3(BJ)": 40.0, "CCSD(T)": 39.9, "ωB97M-V in C-PCM": 30.5}, {"member": "Si(OH)₃–SiH₃", "ωB97M-V": 15.8, "PBE0-D3(BJ)": 17.9, "r²SCAN-D4": 11.1, "LC-ωPBE-D3(BJ)": 22.3, "CCSD(T)": 19.5, "ωB97M-V in C-PCM": -1.6}], "agreement": {"margin": 4.0, "all methods": {"on_each_member's_sign": {"agree": 1, "disagree": 0, "too_close_to_tell": 1}, "on_each_pair's_order": {"agree": 1, "disagree": 0}}, "PBE0-D3(BJ) against ωB97M-V": {"on_each_member's_sign": {"agree": 2, "disagree": 0}, "on_each_pair's_order": {"agree": 1, "disagree": 0}, "mean_difference": 2.4, "mean_absolute_difference_as_percent_of_the_mean_size": 9.4, "mean_absolute_difference_in_changes_between_members_as_percent_of_their_mean_size": 3.1}, "r²SCAN-D4 against ωB97M-V": {"on_each_member's_sign": {"agree": 2, "disagree": 0}, "on_each_pair's_order": {"agree": 1, "disagree": 0}, "mean_difference": -2.85, "mean_absolute_difference_as_percent_of_the_mean_size": 11.2, "mean_absolute_difference_in_changes_between_members_as_percent_of_their_mean_size": 19.2}, "LC-ωPBE-D3(BJ) against ωB97M-V": {"on_each_member's_sign": {"agree": 2, "disagree": 0}, "on_each_pair's_order": {"agree": 1, "disagree": 0}, "mean_difference": 5.7, "mean_absolute_difference_as_percent_of_the_mean_size": 22.4, "mean_absolute_difference_in_changes_between_members_as_percent_of_their_mean_size": 8.3}, "CCSD(T) against ωB97M-V": {"on_each_member's_sign": {"agree": 2, "disagree": 0}, "on_each_pair's_order": {"agree": 1, "disagree": 0}, "mean_difference": 4.25, "mean_absolute_difference_as_percent_of_the_mean_size": 16.7, "mean_absolute_difference_in_changes_between_members_as_percent_of_their_mean_size": 5.7}, "ωB97M-V in C-PCM against ωB97M-V": {"on_each_member's_sign": {"agree": 1, "disagree": 0, "too_close_to_tell": 1}, "on_each_pair's_order": {"agree": 1, "disagree": 0}, "mean_difference": -11.0, "mean_absolute_difference_as_percent_of_the_mean_size": 43.2, "mean_absolute_difference_in_changes_between_members_as_percent_of_their_mean_size": 66.3}}}]}